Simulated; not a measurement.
{"series": "The ideal strength of wurtzite AlN in shear on (1 0 -1 0) along [-1 2 -1 0], by its share of Ga on Al sites", "what_changes": "the guest's share, in an ordered cell", "about": "These values are gathered from the members' own records, and the series may have further members that aren't given here. A pair of members is compared in the methods that have both. The methods disagree on it if two put it in opposite orders, each by more than any stated margin, and it's otherwise too close to tell if one is within that margin. Signs are counted likewise. A percentage is null where the mean size is within the margin. Agreement between methods doesn't show that they're right.", "quantities": [{"quantity": "the peak stress, in GPa", "methods_and_checks": ["The ideal strength is the first peak of the true stress against the engineering strain, along a path that keeps the cell's periodicity and the symmetry that the load leaves. It is an upper bound for a crystal with no defects, and real ones usually fail far below it. But where a guest's first peak comes at under 65% of the strain of the pure host's, its path is followed on, and a clearly higher peak is given in its place, unless the cell keeps a strain of over 5% along the load, or a change in energy of over 0.2 eV, once it's unloaded from there. Each functional followed its own path in VASP 6.6.1 (a patched build), but any value of HSE06's is an estimate from a single point. Earlier instabilities were tested only in the pure host. Values of this sort haven't been checked against measurements."], "members": [{"member": "1 of 8 Al sites", "r2SCAN": 20.2, "PBEsol": 17.3, "RPBE": 18.3, "HSE06": 19.6}, {"member": "1 of 6 Al sites", "r2SCAN": 20.3, "PBEsol": 17.4, "RPBE": 18.4, "HSE06": 19.8}, {"member": "1 of 4 Al sites", "r2SCAN": 20.3, "PBEsol": 17.6, "RPBE": 18.4, "HSE06": 19.9}, {"member": "1 of 2 Al sites", "r2SCAN": 20.6, "PBEsol": 18.3, "RPBE": 18.7, "HSE06": 20.4}], "agreement": {"margin": 0.2, "all methods": {"on_each_member's_sign": {"agree": 4, "disagree": 0}, "on_each_pair's_order": {"agree": 3, "disagree": 0, "too_close_to_tell": 3}}, "PBEsol against r2SCAN": {"on_each_member's_sign": {"agree": 4, "disagree": 0}, "on_each_pair's_order": {"agree": 3, "disagree": 0, "too_close_to_tell": 3}, "mean_difference": -2.7, "mean_absolute_difference_as_percent_of_the_mean_size": 13.3, "mean_absolute_difference_in_changes_between_members_as_percent_of_their_mean_size": 166.7}, "RPBE against r2SCAN": {"on_each_member's_sign": {"agree": 4, "disagree": 0}, "on_each_pair's_order": {"agree": 3, "disagree": 0, "too_close_to_tell": 3}, "mean_difference": -1.9, "mean_absolute_difference_as_percent_of_the_mean_size": 9.3, "mean_absolute_difference_in_changes_between_members_as_percent_of_their_mean_size": 0.0}, "HSE06 against r2SCAN": {"on_each_member's_sign": {"agree": 4, "disagree": 0}, "on_each_pair's_order": {"agree": 3, "disagree": 0, "too_close_to_tell": 3}, "mean_difference": -0.425, "mean_absolute_difference_as_percent_of_the_mean_size": 2.1, "mean_absolute_difference_in_changes_between_members_as_percent_of_their_mean_size": 108.3}}}, {"quantity": "the peak stress's change from the pure host's, in per cent", "methods_and_checks": ["The ideal strength is the first peak of the true stress against the engineering strain, along a path that keeps the cell's periodicity and the symmetry that the load leaves. It is an upper bound for a crystal with no defects, and real ones usually fail far below it. But where a guest's first peak comes at under 65% of the strain of the pure host's, its path is followed on, and a clearly higher peak is given in its place, unless the cell keeps a strain of over 5% along the load, or a change in energy of over 0.2 eV, once it's unloaded from there. Each functional followed its own path in VASP 6.6.1 (a patched build), but any value of HSE06's is an estimate from a single point. Earlier instabilities were tested only in the pure host. Values of this sort haven't been checked against measurements."], "members": [{"member": "1 of 8 Al sites", "r2SCAN": 1.2, "PBEsol": 2.8, "RPBE": 1.6}, {"member": "1 of 6 Al sites", "r2SCAN": 2.1, "PBEsol": 3.9, "RPBE": 2.4}, {"member": "1 of 4 Al sites", "r2SCAN": 2.1, "PBEsol": 4.8, "RPBE": 2.3}, {"member": "1 of 2 Al sites", "r2SCAN": 3.3, "PBEsol": 8.9, "RPBE": 4.0}], "agreement": {"margin": 2.0, "all methods": {"on_each_member's_sign": {"agree": 3, "disagree": 0, "too_close_to_tell": 1}, "on_each_pair's_order": {"agree": 1, "disagree": 0, "too_close_to_tell": 5}}, "PBEsol against r2SCAN": {"on_each_member's_sign": {"agree": 3, "disagree": 0, "too_close_to_tell": 1}, "on_each_pair's_order": {"agree": 1, "disagree": 0, "too_close_to_tell": 5}, "mean_difference": 2.92, "mean_absolute_difference_as_percent_of_the_mean_size": 134.5, "mean_absolute_difference_in_changes_between_members_as_percent_of_their_mean_size": null}, "RPBE against r2SCAN": {"on_each_member's_sign": {"agree": 3, "disagree": 0, "too_close_to_tell": 1}, "on_each_pair's_order": {"agree": 1, "disagree": 0, "too_close_to_tell": 5}, "mean_difference": 0.4, "mean_absolute_difference_as_percent_of_the_mean_size": 18.4, "mean_absolute_difference_in_changes_between_members_as_percent_of_their_mean_size": null}}}]}